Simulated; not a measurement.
{"series": "The 180° wall on (21-30), an IDB* with a kink every 2½ cells, whose step moves those kinks, in AlN with about 4% of its Al replaced, in arrangement 1", "what_changes": "the guests", "about": "These values are gathered from the members' own records, and the series may have further members that aren't given here. A pair of members is compared in the methods that have both. The methods disagree on it if two put it in opposite orders, each by more than any stated margin, and it's otherwise too close to tell if one is within that margin. Signs are counted likewise. A percentage is null where the mean size is within the margin. Agreement between methods doesn't show that they're right.", "quantities": [{"quantity": "the wall's energy, in mJ/m²", "methods_and_checks": ["Plane-wave PAW DFT at 0 K in the DFT code. The structures are r²SCAN+rVV10's, and the other methods are single points on those, scaled to their own lattices. No directly measured wall energy was found to check these against."], "members": [{"member": "B", "r²SCAN+rVV10": 260.0, "r²SCAN": 244.0, "PBEsol": 259.0, "LDA": 275.0, "HSE06": 249.0}, {"member": "Sc", "r²SCAN+rVV10": 264.0, "r²SCAN": 252.0, "PBEsol": 255.0, "LDA": 268.0, "HSE06": 253.0}], "agreement": {"margin": 10.0, "all methods": {"on_each_member's_sign": {"agree": 2, "disagree": 0}, "on_each_pair's_order": {"agree": 0, "disagree": 0, "too_close_to_tell": 1}}, "r²SCAN against r²SCAN+rVV10": {"on_each_member's_sign": {"agree": 2, "disagree": 0}, "on_each_pair's_order": {"agree": 0, "disagree": 0, "too_close_to_tell": 1}, "mean_difference": -14.0, "mean_absolute_difference_as_percent_of_the_mean_size": 5.3, "mean_absolute_difference_in_changes_between_members_as_percent_of_their_mean_size": null}, "PBEsol against r²SCAN+rVV10": {"on_each_member's_sign": {"agree": 2, "disagree": 0}, "on_each_pair's_order": {"agree": 0, "disagree": 0, "too_close_to_tell": 1}, "mean_difference": -5.0, "mean_absolute_difference_as_percent_of_the_mean_size": 1.9, "mean_absolute_difference_in_changes_between_members_as_percent_of_their_mean_size": null}, "LDA against r²SCAN+rVV10": {"on_each_member's_sign": {"agree": 2, "disagree": 0}, "on_each_pair's_order": {"agree": 0, "disagree": 0, "too_close_to_tell": 1}, "mean_difference": 9.5, "mean_absolute_difference_as_percent_of_the_mean_size": 3.6, "mean_absolute_difference_in_changes_between_members_as_percent_of_their_mean_size": null}, "HSE06 against r²SCAN+rVV10": {"on_each_member's_sign": {"agree": 2, "disagree": 0}, "on_each_pair's_order": {"agree": 0, "disagree": 0, "too_close_to_tell": 1}, "mean_difference": -11.0, "mean_absolute_difference_as_percent_of_the_mean_size": 4.2, "mean_absolute_difference_in_changes_between_members_as_percent_of_their_mean_size": null}}}]}